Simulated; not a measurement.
{"series": "Thermal ALD from Ir(EtCp)(chd) and H2O", "what_changes": "the film or its face", "about": "These values are gathered from the members' own records, and the series may have further members that aren't given here. A pair of members is compared in the methods that have both. The methods disagree on it if two put it in opposite orders, each by more than any stated margin, and it's otherwise too close to tell if one is within that margin. Signs are counted likewise. A percentage is null where the mean size is within the margin. Agreement between methods doesn't show that they're right.", "quantities": [{"quantity": "the lowest temperature at which the film grows, limited or not, in K", "methods_and_checks": ["Our own mean-field simulations of thermal ALD on one face of the film, every 25 °C from 50 to 650 °C, with rate constants from plane-wave DFT: rev-vdW-DF2's structures and vibrations, and each functional's single points. Doses are 10 Pa of the precursor for 2 s and 100 Pa of each co-reactant for 10 s. optB88-vdW is close kin to rev-vdW-DF2, and RPBE has no dispersion, which can give a molecule a false barrier to landing. The model has only the film's own surface and buries free carbon only where a quantity says so, so it can miss the decomposition that ends a real window. It assumes that by-products never return, so that an uphill cycle can run, that a dose of Si or B limits itself, and that just one layer of a compound film can react in a cycle, and mixes freely. It also assumes that H and a co-reactant's own species don't crowd the precursor's, though in DFT's layers they do. Many windows rest on that, so a note gives rev-vdW-DF2's value with shared crowding where it differs. Each cycle has its own list of steps, whose choice can change a carbon-bearing precursor's growth hundreds of times, and decide whether there is any. A full layer can jam, since a step's products need their whole size in it, which can give a false lack of growth. Growth can be very sensitive to those sizes: making one residue 7% smaller cut one cycle's a hundredfold, and giving fragments that differ only in H their own sizes, in place of one, moved some onsets by over 200 K, in several functionals alike. Growth counts as the film's where it's near its composition, the precursor doesn't go on depositing with its residues, and no one foreign solid stays favoured, with over one atom a nm² of its foreign elements on the face, through all the doses (in unlimited growth, the precursor's) of the last cycle, or of most of the last ones where they swing. One usually is after some dose, so a real film may be impure. Growth doesn't count as self-limited where a longer dose of the precursor, or of a co-reactant with Al or Zn, was found to raise the deposit steeply, to several layers. All four functionals put every checked deposition from a halide, a carbonyl or RuO4 too far uphill, by about half of its enthalpy's mean size, so a lack of growth, or etching, may be false even where they agree. This model missed our pass mark against published processes (70% of each outcome right, and temperatures within 50 K, better than guessing their median and 75% in order). So did an earlier version, whose cases guided its changes. It ran at its own doses, on flat faces, and is fitted to no case, but wasn't built blind to any. Growth counted, self-limited or not, at any temperature that the paper tried, unless one foreign solid stayed favoured. The figures are rev-vdW-DF2's. Its new cases are too few for a pass. Of 6 processes that grew the metal, it grew it in 3, but all of those are just old cases with one more dose. In 6 that grew an oxide or a nitride, it grew no metal, but nothing else either. For 7 precursors, its temperatures of decomposition were a mean 219 K from the published ones (42% of the absolute temperature; +162 K with its sign), or 120 K (23%; +40 K) if their carbon can become graphite, against 85 K for guessing their median. Many of the published ones are only upper bounds, and one is disputed. On the old cases, which are no test of the changes, it grew the metal in 19 of the 24 that did (RPBE in 4, and rev-vdW-DF2 in 2 if every adsorbate crowds every other), and wrongly in 3 of the 11 that didn't. It was off by 78 K (16%; +58 K) in 18 lowest reported temperatures of growth, against 47 K for guessing, and by 267 K (50%; +255 K) in 8 of decomposition, or 126 K (24%; +37 K) with graphite, against 86 K. Temperatures outside 50 to 650 °C count as those ends, and without graphite 9 of the 15 precursors didn't decompose below 650 °C. Most of the processes that grew the metal burn the ligands of Ru, Rh or Ir, and none confirms the model's growth from a chloride, or of a silicide or an aluminide. The model also missed our pass mark on published processes for Co, Cu, Ni, Pt, W and four nitrides, with no silicide or aluminide among them. They were listed beforehand, but the model was then changed after runs on closely related cycles, and a few weren't calculated. In rev-vdW-DF2 it grew the metal in 13 of 15 that did (7 if every adsorbate crowds every other, and 4 in RPBE), though two of those were only a Cu precursor's own decomposition. The count stayed at 13 until more of nitrogen's steps were added, which made it 14, but that came after these results had been seen, so the gain is no test. It grew the metal in just 2 of 12 more that had been set aside as poorer tests. It grew a conducting nitride in 2 of 10 that did, and only from 450 °C. Of 28 that gave an oxide, another nitride or nothing, it wrongly grew the conductor in 11 (4 with that crowding), and nothing in 14. With O₂ or O₃ as the only co-reactant, all 12 processes of Co, Cu, Ni and W really gave oxides, but it gave the metal in 7. It was off by a mean 122 K (23% of the absolute temperature; +89 K with its sign) in 11 lowest reported temperatures of growth, most of all on the nitrides, against 79 K for guessing their median. In 11 temperatures of decomposition, many only bounds and none on Cu or Ni, it was off by 264 K (51%; +264 K), or 135 K (26%; +84 K) with graphite, against 66 K. Those figures count as 650 °C the 2 that didn't grow below that, and the 7 that didn't decompose (1 with graphite)."], "members": [{"member": "Ir(100)", "note": "None up to 923 K in RPBE. With shared crowding, none. At 325 °C rev-vdW-DF2 favours solid C after Ir(EtCp)(chd), by 0.63 eV an atom. The model keeps such atoms on top, for another dose to remove, so a real film may be less pure, or that solid. The precursor's carbon has no sink in the model's main runs, so any that stays shuts the face, and limits the growth by assumption. A lack of deposition by the precursor alone, or a window's upper end, is therefore no sign that it's stable. In the other limit, if its carbon can also become graphite with no barrier, which may be too easy, the precursor alone first goes on depositing at 300 °C in rev-vdW-DF2. Only bare C atoms and chains become graphite, so any other fragments can jam the face, and delay that by over 100 K. At 300 °C in r²SCAN+rVV10 the cycles don't settle, but swing, and their mean is given. Such swings need the model's uniform layer, and may not be real.", "rev-vdW-DF2": 523.0, "r²SCAN+rVV10": 598.0, "optB88-vdW": 523.0}, {"member": "Ir(111)", "note": "None up to 923 K in RPBE. With shared crowding, 698 K. The cycles already deposit from 598 K in rev-vdW-DF2 (solid C) and 573 K in optB88-vdW (solid C), and only the favouring of that solid keeps this from counting. How much of it would form wasn't calculated. At 375 °C rev-vdW-DF2 favours solid C after Ir(EtCp)(chd), by 0.66 eV an atom. The model keeps such atoms on top, for another dose to remove, so a real film may be less pure, or that solid. The precursor's carbon has no sink in the model's main runs, so any that stays shuts the face, and limits the growth by assumption. A lack of deposition by the precursor alone, or a window's upper end, is therefore no sign that it's stable. In the other limit, if its carbon can also become graphite with no barrier, which may be too easy, the precursor alone first goes on depositing at 350 °C in rev-vdW-DF2. Only bare C atoms and chains become graphite, so any other fragments can jam the face, and delay that by over 100 K.", "rev-vdW-DF2": 623.0, "r²SCAN+rVV10": 598.0, "optB88-vdW": 623.0}, {"member": "Ir(211)", "note": "With shared crowding, 573 K. The cycles already deposit from 323 K in optB88-vdW (solid C) and 398 K in RPBE (solid C), and only the favouring of that solid keeps this from counting. How much of it would form wasn't calculated. At 400 °C rev-vdW-DF2 favours solid C after Ir(EtCp)(chd), by 0.76 eV an atom. The model keeps such atoms on top, for another dose to remove, so a real film may be less pure, or that solid. In the model all sites are alike, and each fragment and top has the best place that was found, so on this face every site can act as the step's edge, and the terraces have no paths of their own. As the precursor lands, a ligand already lets go of much of its hold on the metal, so its binding includes that, and its first barriers aren't those of the whole molecule. Whether a search finds such a form is partly chance, and can make similar precursors' binding differ by over 2 eV. The precursor's carbon has no sink in the model's main runs, so any that stays shuts the face, and limits the growth by assumption. A lack of deposition by the precursor alone, or a window's upper end, is therefore no sign that it's stable. In the other limit, if its carbon can also become graphite with no barrier, which may be too easy, the precursor alone first goes on depositing at 50 °C in rev-vdW-DF2. Only bare C atoms and chains become graphite, so any other fragments can jam the face, and delay that by over 100 K. Growth counts as self-limited at 400 to 425 and 575 to 650 °C in rev-vdW-DF2; 175 to 300 °C in optB88-vdW; 325 to 350 and 575 to 650 °C in RPBE, though it's unlimited at a lower temperature. Only thresholds tell the two apart, so it may still rise in step with the dose. At 175 °C in optB88-vdW the cycles don't settle, but swing, and their mean is given. Such swings need the model's uniform layer, and may not be real.", "rev-vdW-DF2": 623.0, "r²SCAN+rVV10": 698.0, "optB88-vdW": 523.0, "RPBE": 423.0}], "agreement": {"margin": 25.0, "all methods but RPBE": {"on_each_member's_sign": {"agree": 3, "disagree": 0}, "on_each_pair's_order": {"agree": 0, "disagree": 1, "too_close_to_tell": 2}}, "all methods": {"on_each_member's_sign": {"agree": 3, "disagree": 0}, "on_each_pair's_order": {"agree": 0, "disagree": 1, "too_close_to_tell": 2}}, "r²SCAN+rVV10 against rev-vdW-DF2": {"on_each_member's_sign": {"agree": 3, "disagree": 0}, "on_each_pair's_order": {"agree": 1, "disagree": 0, "too_close_to_tell": 2}, "mean_difference": 41.7, "mean_absolute_difference_as_percent_of_the_mean_size": 9.9, "mean_absolute_difference_in_changes_between_members_as_percent_of_their_mean_size": 100.0}, "optB88-vdW against rev-vdW-DF2": {"on_each_member's_sign": {"agree": 3, "disagree": 0}, "on_each_pair's_order": {"agree": 1, "disagree": 0, "too_close_to_tell": 2}, "mean_difference": -33.3, "mean_absolute_difference_as_percent_of_the_mean_size": 5.7, "mean_absolute_difference_in_changes_between_members_as_percent_of_their_mean_size": 100.0}}}, {"quantity": "the lowest temperature at which one dose of the precursor by itself leaves a C atom a nm² in broken ligands, in K", "methods_and_checks": ["Our own mean-field simulations of thermal ALD on one face of the film, every 25 °C from 50 to 650 °C, with rate constants from plane-wave DFT: rev-vdW-DF2's structures and vibrations, and each functional's single points. Doses are 10 Pa of the precursor for 2 s and 100 Pa of each co-reactant for 10 s. optB88-vdW is close kin to rev-vdW-DF2, and RPBE has no dispersion, which can give a molecule a false barrier to landing. The model has only the film's own surface and buries free carbon only where a quantity says so, so it can miss the decomposition that ends a real window. It assumes that by-products never return, so that an uphill cycle can run, that a dose of Si or B limits itself, and that just one layer of a compound film can react in a cycle, and mixes freely. It also assumes that H and a co-reactant's own species don't crowd the precursor's, though in DFT's layers they do. Many windows rest on that, so a note gives rev-vdW-DF2's value with shared crowding where it differs. Each cycle has its own list of steps, whose choice can change a carbon-bearing precursor's growth hundreds of times, and decide whether there is any. A full layer can jam, since a step's products need their whole size in it, which can give a false lack of growth. Growth can be very sensitive to those sizes: making one residue 7% smaller cut one cycle's a hundredfold, and giving fragments that differ only in H their own sizes, in place of one, moved some onsets by over 200 K, in several functionals alike. Growth counts as the film's where it's near its composition, the precursor doesn't go on depositing with its residues, and no one foreign solid stays favoured, with over one atom a nm² of its foreign elements on the face, through all the doses (in unlimited growth, the precursor's) of the last cycle, or of most of the last ones where they swing. One usually is after some dose, so a real film may be impure. Growth doesn't count as self-limited where a longer dose of the precursor, or of a co-reactant with Al or Zn, was found to raise the deposit steeply, to several layers. All four functionals put every checked deposition from a halide, a carbonyl or RuO4 too far uphill, by about half of its enthalpy's mean size, so a lack of growth, or etching, may be false even where they agree. This model missed our pass mark against published processes (70% of each outcome right, and temperatures within 50 K, better than guessing their median and 75% in order). So did an earlier version, whose cases guided its changes. It ran at its own doses, on flat faces, and is fitted to no case, but wasn't built blind to any. Growth counted, self-limited or not, at any temperature that the paper tried, unless one foreign solid stayed favoured. The figures are rev-vdW-DF2's. Its new cases are too few for a pass. Of 6 processes that grew the metal, it grew it in 3, but all of those are just old cases with one more dose. In 6 that grew an oxide or a nitride, it grew no metal, but nothing else either. For 7 precursors, its temperatures of decomposition were a mean 219 K from the published ones (42% of the absolute temperature; +162 K with its sign), or 120 K (23%; +40 K) if their carbon can become graphite, against 85 K for guessing their median. Many of the published ones are only upper bounds, and one is disputed. On the old cases, which are no test of the changes, it grew the metal in 19 of the 24 that did (RPBE in 4, and rev-vdW-DF2 in 2 if every adsorbate crowds every other), and wrongly in 3 of the 11 that didn't. It was off by 78 K (16%; +58 K) in 18 lowest reported temperatures of growth, against 47 K for guessing, and by 267 K (50%; +255 K) in 8 of decomposition, or 126 K (24%; +37 K) with graphite, against 86 K. Temperatures outside 50 to 650 °C count as those ends, and without graphite 9 of the 15 precursors didn't decompose below 650 °C. Most of the processes that grew the metal burn the ligands of Ru, Rh or Ir, and none confirms the model's growth from a chloride, or of a silicide or an aluminide. The model also missed our pass mark on published processes for Co, Cu, Ni, Pt, W and four nitrides, with no silicide or aluminide among them. They were listed beforehand, but the model was then changed after runs on closely related cycles, and a few weren't calculated. In rev-vdW-DF2 it grew the metal in 13 of 15 that did (7 if every adsorbate crowds every other, and 4 in RPBE), though two of those were only a Cu precursor's own decomposition. The count stayed at 13 until more of nitrogen's steps were added, which made it 14, but that came after these results had been seen, so the gain is no test. It grew the metal in just 2 of 12 more that had been set aside as poorer tests. It grew a conducting nitride in 2 of 10 that did, and only from 450 °C. Of 28 that gave an oxide, another nitride or nothing, it wrongly grew the conductor in 11 (4 with that crowding), and nothing in 14. With O₂ or O₃ as the only co-reactant, all 12 processes of Co, Cu, Ni and W really gave oxides, but it gave the metal in 7. It was off by a mean 122 K (23% of the absolute temperature; +89 K with its sign) in 11 lowest reported temperatures of growth, most of all on the nitrides, against 79 K for guessing their median. In 11 temperatures of decomposition, many only bounds and none on Cu or Ni, it was off by 264 K (51%; +264 K), or 135 K (26%; +84 K) with graphite, against 66 K. Those figures count as 650 °C the 2 that didn't grow below that, and the 7 that didn't decompose (1 with graphite)."], "members": [{"member": "Ir(100)", "note": "None up to 923 K in RPBE. Perhaps lower in rev-vdW-DF2, r²SCAN+rVV10 and optB88-vdW. The precursor's carbon has no sink in the model's main runs, so any that stays shuts the face, and limits the growth by assumption. A lack of deposition by the precursor alone, or a window's upper end, is therefore no sign that it's stable. In the other limit, if its carbon can also become graphite with no barrier, which may be too easy, the precursor alone first goes on depositing at 300 °C in rev-vdW-DF2. Only bare C atoms and chains become graphite, so any other fragments can jam the face, and delay that by over 100 K.", "rev-vdW-DF2": 323.0, "r²SCAN+rVV10": 323.0, "optB88-vdW": 323.0}, {"member": "Ir(111)", "note": "None up to 923 K in RPBE. Perhaps lower in rev-vdW-DF2, r²SCAN+rVV10 and optB88-vdW. The precursor's carbon has no sink in the model's main runs, so any that stays shuts the face, and limits the growth by assumption. A lack of deposition by the precursor alone, or a window's upper end, is therefore no sign that it's stable. In the other limit, if its carbon can also become graphite with no barrier, which may be too easy, the precursor alone first goes on depositing at 350 °C in rev-vdW-DF2. Only bare C atoms and chains become graphite, so any other fragments can jam the face, and delay that by over 100 K.", "rev-vdW-DF2": 323.0, "r²SCAN+rVV10": 323.0, "optB88-vdW": 323.0}, {"member": "Ir(211)", "note": "Perhaps lower in rev-vdW-DF2, r²SCAN+rVV10, optB88-vdW and RPBE. In the model all sites are alike, and each fragment and top has the best place that was found, so on this face every site can act as the step's edge, and the terraces have no paths of their own. As the precursor lands, a ligand already lets go of much of its hold on the metal, so its binding includes that, and its first barriers aren't those of the whole molecule. Whether a search finds such a form is partly chance, and can make similar precursors' binding differ by over 2 eV. The precursor's carbon has no sink in the model's main runs, so any that stays shuts the face, and limits the growth by assumption. A lack of deposition by the precursor alone, or a window's upper end, is therefore no sign that it's stable. In the other limit, if its carbon can also become graphite with no barrier, which may be too easy, the precursor alone first goes on depositing at 50 °C in rev-vdW-DF2. Only bare C atoms and chains become graphite, so any other fragments can jam the face, and delay that by over 100 K.", "rev-vdW-DF2": 323.0, "r²SCAN+rVV10": 323.0, "optB88-vdW": 323.0, "RPBE": 323.0}], "agreement": {"margin": 25.0, "all methods but RPBE": {"on_each_member's_sign": {"agree": 3, "disagree": 0}, "on_each_pair's_order": {"agree": 0, "disagree": 0, "too_close_to_tell": 3}}, "all methods": {"on_each_member's_sign": {"agree": 3, "disagree": 0}, "on_each_pair's_order": {"agree": 0, "disagree": 0, "too_close_to_tell": 3}}, "r²SCAN+rVV10 against rev-vdW-DF2": {"on_each_member's_sign": {"agree": 3, "disagree": 0}, "on_each_pair's_order": {"agree": 0, "disagree": 0, "too_close_to_tell": 3}, "mean_difference": 0.0, "mean_absolute_difference_as_percent_of_the_mean_size": 0.0, "mean_absolute_difference_in_changes_between_members_as_percent_of_their_mean_size": null}, "optB88-vdW against rev-vdW-DF2": {"on_each_member's_sign": {"agree": 3, "disagree": 0}, "on_each_pair's_order": {"agree": 0, "disagree": 0, "too_close_to_tell": 3}, "mean_difference": 0.0, "mean_absolute_difference_as_percent_of_the_mean_size": 0.0, "mean_absolute_difference_in_changes_between_members_as_percent_of_their_mean_size": null}}}, {"quantity": "the lowest temperature at which the precursor by itself goes on depositing if its carbon can also become graphite with no barrier, in K", "methods_and_checks": ["Our own mean-field simulations of thermal ALD on one face of the film, every 25 °C from 50 to 650 °C, with rate constants from plane-wave DFT: rev-vdW-DF2's structures and vibrations, and each functional's single points. Doses are 10 Pa of the precursor for 2 s and 100 Pa of each co-reactant for 10 s. optB88-vdW is close kin to rev-vdW-DF2, and RPBE has no dispersion, which can give a molecule a false barrier to landing. The model has only the film's own surface and buries free carbon only where a quantity says so, so it can miss the decomposition that ends a real window. It assumes that by-products never return, so that an uphill cycle can run, that a dose of Si or B limits itself, and that just one layer of a compound film can react in a cycle, and mixes freely. It also assumes that H and a co-reactant's own species don't crowd the precursor's, though in DFT's layers they do. Many windows rest on that, so a note gives rev-vdW-DF2's value with shared crowding where it differs. Each cycle has its own list of steps, whose choice can change a carbon-bearing precursor's growth hundreds of times, and decide whether there is any. A full layer can jam, since a step's products need their whole size in it, which can give a false lack of growth. Growth can be very sensitive to those sizes: making one residue 7% smaller cut one cycle's a hundredfold, and giving fragments that differ only in H their own sizes, in place of one, moved some onsets by over 200 K, in several functionals alike. Growth counts as the film's where it's near its composition, the precursor doesn't go on depositing with its residues, and no one foreign solid stays favoured, with over one atom a nm² of its foreign elements on the face, through all the doses (in unlimited growth, the precursor's) of the last cycle, or of most of the last ones where they swing. One usually is after some dose, so a real film may be impure. Growth doesn't count as self-limited where a longer dose of the precursor, or of a co-reactant with Al or Zn, was found to raise the deposit steeply, to several layers. All four functionals put every checked deposition from a halide, a carbonyl or RuO4 too far uphill, by about half of its enthalpy's mean size, so a lack of growth, or etching, may be false even where they agree. This model missed our pass mark against published processes (70% of each outcome right, and temperatures within 50 K, better than guessing their median and 75% in order). So did an earlier version, whose cases guided its changes. It ran at its own doses, on flat faces, and is fitted to no case, but wasn't built blind to any. Growth counted, self-limited or not, at any temperature that the paper tried, unless one foreign solid stayed favoured. The figures are rev-vdW-DF2's. Its new cases are too few for a pass. Of 6 processes that grew the metal, it grew it in 3, but all of those are just old cases with one more dose. In 6 that grew an oxide or a nitride, it grew no metal, but nothing else either. For 7 precursors, its temperatures of decomposition were a mean 219 K from the published ones (42% of the absolute temperature; +162 K with its sign), or 120 K (23%; +40 K) if their carbon can become graphite, against 85 K for guessing their median. Many of the published ones are only upper bounds, and one is disputed. On the old cases, which are no test of the changes, it grew the metal in 19 of the 24 that did (RPBE in 4, and rev-vdW-DF2 in 2 if every adsorbate crowds every other), and wrongly in 3 of the 11 that didn't. It was off by 78 K (16%; +58 K) in 18 lowest reported temperatures of growth, against 47 K for guessing, and by 267 K (50%; +255 K) in 8 of decomposition, or 126 K (24%; +37 K) with graphite, against 86 K. Temperatures outside 50 to 650 °C count as those ends, and without graphite 9 of the 15 precursors didn't decompose below 650 °C. Most of the processes that grew the metal burn the ligands of Ru, Rh or Ir, and none confirms the model's growth from a chloride, or of a silicide or an aluminide. The model also missed our pass mark on published processes for Co, Cu, Ni, Pt, W and four nitrides, with no silicide or aluminide among them. They were listed beforehand, but the model was then changed after runs on closely related cycles, and a few weren't calculated. In rev-vdW-DF2 it grew the metal in 13 of 15 that did (7 if every adsorbate crowds every other, and 4 in RPBE), though two of those were only a Cu precursor's own decomposition. The count stayed at 13 until more of nitrogen's steps were added, which made it 14, but that came after these results had been seen, so the gain is no test. It grew the metal in just 2 of 12 more that had been set aside as poorer tests. It grew a conducting nitride in 2 of 10 that did, and only from 450 °C. Of 28 that gave an oxide, another nitride or nothing, it wrongly grew the conductor in 11 (4 with that crowding), and nothing in 14. With O₂ or O₃ as the only co-reactant, all 12 processes of Co, Cu, Ni and W really gave oxides, but it gave the metal in 7. It was off by a mean 122 K (23% of the absolute temperature; +89 K with its sign) in 11 lowest reported temperatures of growth, most of all on the nitrides, against 79 K for guessing their median. In 11 temperatures of decomposition, many only bounds and none on Cu or Ni, it was off by 264 K (51%; +264 K), or 135 K (26%; +84 K) with graphite, against 66 K. Those figures count as 650 °C the 2 that didn't grow below that, and the 7 that didn't decompose (1 with graphite)."], "members": [{"member": "Ir(100)", "note": "No temperature can be given in RPBE. The precursor's carbon has no sink in the model's main runs, so any that stays shuts the face, and limits the growth by assumption. A lack of deposition by the precursor alone, or a window's upper end, is therefore no sign that it's stable. In the other limit, if its carbon can also become graphite with no barrier, which may be too easy, the precursor alone first goes on depositing at 300 °C in rev-vdW-DF2. Only bare C atoms and chains become graphite, so any other fragments can jam the face, and delay that by over 100 K.", "rev-vdW-DF2": 573.0, "r²SCAN+rVV10": 623.0, "optB88-vdW": 573.0}, {"member": "Ir(111)", "note": "No temperature can be given in RPBE. The precursor's carbon has no sink in the model's main runs, so any that stays shuts the face, and limits the growth by assumption. A lack of deposition by the precursor alone, or a window's upper end, is therefore no sign that it's stable. In the other limit, if its carbon can also become graphite with no barrier, which may be too easy, the precursor alone first goes on depositing at 350 °C in rev-vdW-DF2. Only bare C atoms and chains become graphite, so any other fragments can jam the face, and delay that by over 100 K.", "rev-vdW-DF2": 623.0, "r²SCAN+rVV10": 673.0, "optB88-vdW": 623.0}, {"member": "Ir(211)", "note": "Perhaps lower in rev-vdW-DF2 and optB88-vdW. In the model all sites are alike, and each fragment and top has the best place that was found, so on this face every site can act as the step's edge, and the terraces have no paths of their own. As the precursor lands, a ligand already lets go of much of its hold on the metal, so its binding includes that, and its first barriers aren't those of the whole molecule. Whether a search finds such a form is partly chance, and can make similar precursors' binding differ by over 2 eV. The precursor's carbon has no sink in the model's main runs, so any that stays shuts the face, and limits the growth by assumption. A lack of deposition by the precursor alone, or a window's upper end, is therefore no sign that it's stable. In the other limit, if its carbon can also become graphite with no barrier, which may be too easy, the precursor alone first goes on depositing at 50 °C in rev-vdW-DF2. Only bare C atoms and chains become graphite, so any other fragments can jam the face, and delay that by over 100 K.", "rev-vdW-DF2": 323.0, "r²SCAN+rVV10": 748.0, "optB88-vdW": 323.0, "RPBE": 398.0}], "agreement": {"margin": 25.0, "all methods but RPBE": {"on_each_member's_sign": {"agree": 3, "disagree": 0}, "on_each_pair's_order": {"agree": 1, "disagree": 2}}, "all methods": {"on_each_member's_sign": {"agree": 3, "disagree": 0}, "on_each_pair's_order": {"agree": 1, "disagree": 2}}, "r²SCAN+rVV10 against rev-vdW-DF2": {"on_each_member's_sign": {"agree": 3, "disagree": 0}, "on_each_pair's_order": {"agree": 1, "disagree": 2}, "mean_difference": 175.0, "mean_absolute_difference_as_percent_of_the_mean_size": 34.6, "mean_absolute_difference_in_changes_between_members_as_percent_of_their_mean_size": 125.0}, "optB88-vdW against rev-vdW-DF2": {"on_each_member's_sign": {"agree": 3, "disagree": 0}, "on_each_pair's_order": {"agree": 3, "disagree": 0}, "mean_difference": 0.0, "mean_absolute_difference_as_percent_of_the_mean_size": 0.0, "mean_absolute_difference_in_changes_between_members_as_percent_of_their_mean_size": 0.0}}}, {"quantity": "the width of the film's window of self-limited growth up to 400 °C, in K (25 for each temperature in it)", "methods_and_checks": ["Our own mean-field simulations of thermal ALD on one face of the film, every 25 °C from 50 to 650 °C, with rate constants from plane-wave DFT: rev-vdW-DF2's structures and vibrations, and each functional's single points. Doses are 10 Pa of the precursor for 2 s and 100 Pa of each co-reactant for 10 s. optB88-vdW is close kin to rev-vdW-DF2, and RPBE has no dispersion, which can give a molecule a false barrier to landing. The model has only the film's own surface and buries free carbon only where a quantity says so, so it can miss the decomposition that ends a real window. It assumes that by-products never return, so that an uphill cycle can run, that a dose of Si or B limits itself, and that just one layer of a compound film can react in a cycle, and mixes freely. It also assumes that H and a co-reactant's own species don't crowd the precursor's, though in DFT's layers they do. Many windows rest on that, so a note gives rev-vdW-DF2's value with shared crowding where it differs. Each cycle has its own list of steps, whose choice can change a carbon-bearing precursor's growth hundreds of times, and decide whether there is any. A full layer can jam, since a step's products need their whole size in it, which can give a false lack of growth. Growth can be very sensitive to those sizes: making one residue 7% smaller cut one cycle's a hundredfold, and giving fragments that differ only in H their own sizes, in place of one, moved some onsets by over 200 K, in several functionals alike. Growth counts as the film's where it's near its composition, the precursor doesn't go on depositing with its residues, and no one foreign solid stays favoured, with over one atom a nm² of its foreign elements on the face, through all the doses (in unlimited growth, the precursor's) of the last cycle, or of most of the last ones where they swing. One usually is after some dose, so a real film may be impure. Growth doesn't count as self-limited where a longer dose of the precursor, or of a co-reactant with Al or Zn, was found to raise the deposit steeply, to several layers. All four functionals put every checked deposition from a halide, a carbonyl or RuO4 too far uphill, by about half of its enthalpy's mean size, so a lack of growth, or etching, may be false even where they agree. This model missed our pass mark against published processes (70% of each outcome right, and temperatures within 50 K, better than guessing their median and 75% in order). So did an earlier version, whose cases guided its changes. It ran at its own doses, on flat faces, and is fitted to no case, but wasn't built blind to any. Growth counted, self-limited or not, at any temperature that the paper tried, unless one foreign solid stayed favoured. The figures are rev-vdW-DF2's. Its new cases are too few for a pass. Of 6 processes that grew the metal, it grew it in 3, but all of those are just old cases with one more dose. In 6 that grew an oxide or a nitride, it grew no metal, but nothing else either. For 7 precursors, its temperatures of decomposition were a mean 219 K from the published ones (42% of the absolute temperature; +162 K with its sign), or 120 K (23%; +40 K) if their carbon can become graphite, against 85 K for guessing their median. Many of the published ones are only upper bounds, and one is disputed. On the old cases, which are no test of the changes, it grew the metal in 19 of the 24 that did (RPBE in 4, and rev-vdW-DF2 in 2 if every adsorbate crowds every other), and wrongly in 3 of the 11 that didn't. It was off by 78 K (16%; +58 K) in 18 lowest reported temperatures of growth, against 47 K for guessing, and by 267 K (50%; +255 K) in 8 of decomposition, or 126 K (24%; +37 K) with graphite, against 86 K. Temperatures outside 50 to 650 °C count as those ends, and without graphite 9 of the 15 precursors didn't decompose below 650 °C. Most of the processes that grew the metal burn the ligands of Ru, Rh or Ir, and none confirms the model's growth from a chloride, or of a silicide or an aluminide. The model also missed our pass mark on published processes for Co, Cu, Ni, Pt, W and four nitrides, with no silicide or aluminide among them. They were listed beforehand, but the model was then changed after runs on closely related cycles, and a few weren't calculated. In rev-vdW-DF2 it grew the metal in 13 of 15 that did (7 if every adsorbate crowds every other, and 4 in RPBE), though two of those were only a Cu precursor's own decomposition. The count stayed at 13 until more of nitrogen's steps were added, which made it 14, but that came after these results had been seen, so the gain is no test. It grew the metal in just 2 of 12 more that had been set aside as poorer tests. It grew a conducting nitride in 2 of 10 that did, and only from 450 °C. Of 28 that gave an oxide, another nitride or nothing, it wrongly grew the conductor in 11 (4 with that crowding), and nothing in 14. With O₂ or O₃ as the only co-reactant, all 12 processes of Co, Cu, Ni and W really gave oxides, but it gave the metal in 7. It was off by a mean 122 K (23% of the absolute temperature; +89 K with its sign) in 11 lowest reported temperatures of growth, most of all on the nitrides, against 79 K for guessing their median. In 11 temperatures of decomposition, many only bounds and none on Cu or Ni, it was off by 264 K (51%; +264 K), or 135 K (26%; +84 K) with graphite, against 66 K. Those figures count as 650 °C the 2 that didn't grow below that, and the 7 that didn't decompose (1 with graphite)."], "members": [{"member": "Ir(100)", "note": "With shared crowding, 0 K. The precursor's own deposition leaves 50 K of rev-vdW-DF2's window if its carbon can also become graphite with no barrier. At 325 °C rev-vdW-DF2 favours solid C after Ir(EtCp)(chd), by 0.63 eV an atom. The model keeps such atoms on top, for another dose to remove, so a real film may be less pure, or that solid. The precursor's carbon has no sink in the model's main runs, so any that stays shuts the face, and limits the growth by assumption. A lack of deposition by the precursor alone, or a window's upper end, is therefore no sign that it's stable. In the other limit, if its carbon can also become graphite with no barrier, which may be too easy, the precursor alone first goes on depositing at 300 °C in rev-vdW-DF2. Only bare C atoms and chains become graphite, so any other fragments can jam the face, and delay that by over 100 K. At 300 °C in r²SCAN+rVV10 the cycles don't settle, but swing, and their mean is given. Such swings need the model's uniform layer, and may not be real.", "rev-vdW-DF2": 175.0, "r²SCAN+rVV10": 100.0, "optB88-vdW": 175.0, "RPBE": 0.0}, {"member": "Ir(111)", "note": "With shared crowding, 0 K. The precursor's own deposition leaves 0 K of rev-vdW-DF2's window if its carbon can also become graphite with no barrier. At 375 °C rev-vdW-DF2 favours solid C after Ir(EtCp)(chd), by 0.66 eV an atom. The model keeps such atoms on top, for another dose to remove, so a real film may be less pure, or that solid. The precursor's carbon has no sink in the model's main runs, so any that stays shuts the face, and limits the growth by assumption. A lack of deposition by the precursor alone, or a window's upper end, is therefore no sign that it's stable. In the other limit, if its carbon can also become graphite with no barrier, which may be too easy, the precursor alone first goes on depositing at 350 °C in rev-vdW-DF2. Only bare C atoms and chains become graphite, so any other fragments can jam the face, and delay that by over 100 K.", "rev-vdW-DF2": 75.0, "r²SCAN+rVV10": 100.0, "optB88-vdW": 75.0, "RPBE": 0.0}, {"member": "Ir(211)", "note": "With shared crowding, 25 K. The precursor's own deposition leaves 25 K of rev-vdW-DF2's window if its carbon can also become graphite with no barrier. At 400 °C rev-vdW-DF2 favours solid C after Ir(EtCp)(chd), by 0.76 eV an atom. The model keeps such atoms on top, for another dose to remove, so a real film may be less pure, or that solid. In the model all sites are alike, and each fragment and top has the best place that was found, so on this face every site can act as the step's edge, and the terraces have no paths of their own. As the precursor lands, a ligand already lets go of much of its hold on the metal, so its binding includes that, and its first barriers aren't those of the whole molecule. Whether a search finds such a form is partly chance, and can make similar precursors' binding differ by over 2 eV. The precursor's carbon has no sink in the model's main runs, so any that stays shuts the face, and limits the growth by assumption. A lack of deposition by the precursor alone, or a window's upper end, is therefore no sign that it's stable. In the other limit, if its carbon can also become graphite with no barrier, which may be too easy, the precursor alone first goes on depositing at 50 °C in rev-vdW-DF2. Only bare C atoms and chains become graphite, so any other fragments can jam the face, and delay that by over 100 K. Growth counts as self-limited at 400 to 425 and 575 to 650 °C in rev-vdW-DF2; 175 to 300 °C in optB88-vdW; 325 to 350 and 575 to 650 °C in RPBE, though it's unlimited at a lower temperature. Only thresholds tell the two apart, so it may still rise in step with the dose. At 175 °C in optB88-vdW the cycles don't settle, but swing, and their mean is given. Such swings need the model's uniform layer, and may not be real.", "rev-vdW-DF2": 50.0, "r²SCAN+rVV10": 0.0, "optB88-vdW": 75.0, "RPBE": 50.0}], "agreement": {"margin": 25.0, "all methods but RPBE": {"on_each_member's_sign": {"agree": 2, "disagree": 0, "too_close_to_tell": 1}, "on_each_pair's_order": {"agree": 1, "disagree": 0, "too_close_to_tell": 2}}, "all methods": {"on_each_member's_sign": {"agree": 0, "disagree": 0, "too_close_to_tell": 3}, "on_each_pair's_order": {"agree": 0, "disagree": 2, "too_close_to_tell": 1}}, "r²SCAN+rVV10 against rev-vdW-DF2": {"on_each_member's_sign": {"agree": 2, "disagree": 0, "too_close_to_tell": 1}, "on_each_pair's_order": {"agree": 1, "disagree": 0, "too_close_to_tell": 2}, "mean_difference": -33.3, "mean_absolute_difference_as_percent_of_the_mean_size": 50.0, "mean_absolute_difference_in_changes_between_members_as_percent_of_their_mean_size": 80.0}, "optB88-vdW against rev-vdW-DF2": {"on_each_member's_sign": {"agree": 3, "disagree": 0}, "on_each_pair's_order": {"agree": 2, "disagree": 0, "too_close_to_tell": 1}, "mean_difference": 8.33, "mean_absolute_difference_as_percent_of_the_mean_size": 8.3, "mean_absolute_difference_in_changes_between_members_as_percent_of_their_mean_size": 20.0}, "RPBE against rev-vdW-DF2": {"on_each_member's_sign": {"agree": 1, "disagree": 0, "too_close_to_tell": 2}, "on_each_pair's_order": {"agree": 0, "disagree": 1, "too_close_to_tell": 2}, "mean_difference": -83.3, "mean_absolute_difference_as_percent_of_the_mean_size": 83.3, "mean_absolute_difference_in_changes_between_members_as_percent_of_their_mean_size": 140.0}}}]}